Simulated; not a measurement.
{"series": "On CuCl₂(001), one Cu atom takes one CNCH₃ after another", "what_changes": "their number", "about": "These values are gathered from the members' own records, and the series may have further members that aren't given here. A pair of members is compared in the methods that have both. The methods disagree on it if two put it in opposite orders, each by more than any stated margin, and it's otherwise too close to tell if one is within that margin. Signs are counted likewise. A percentage is null where the mean size is within the margin. Agreement between methods doesn't show that they're right.", "quantities": [{"quantity": "the energy to take up the last ligand, in eV", "methods_and_checks": ["A model of a step in thermal atomic layer etching. Materials and reagents are varied systematically, so this pair needn't be a known or workable etch. Each value is the energy of its equation's right side less the left, so a large positive one is a very unfavourable step. What isn't in square brackets is a gas. Each gas is the one written molecule, though some would condense or form dimers, as those of Al and Ga do strongly. Plane-wave PAW DFT, with no zero-point terms. Learned potentials proposed the structures, r²SCAN+rVV10 converged them, and any other method is a single point on those. RPBE has no dispersion term, so can put a state that dispersion binds, as it does a large adsorbed molecule, far too high. This sort of step hasn't been checked against measurements on surfaces. With two or more ligands on the atom, one search alone can miss a far lower form. "], "members": [{"member": "1", "note": "[surface] + CNCH₃ → [Cu with 1 CNCH₃]. In r²SCAN+rVV10 another spin of the surface lies within 0.3 eV, which the other methods didn't calculate and may prefer. With 1 CNCH₃, the Cu atom has moved 2.1 Å from its site, and is already partly removed. In the surface with 1 CNCH₃ on its Cu atom, the gap has all but closed in r²SCAN+rVV10, and the methods can differ much over that. RPBE and rev-vdW-DF2 are less sure here. Its own record lists a doubt.", "r²SCAN+rVV10": -0.3, "HSE06-D3(BJ)": 0.17, "rev-vdW-DF2": -1.22, "RPBE": -0.54}, {"member": "2", "note": "[Cu with 1 CNCH₃] + CNCH₃ → [Cu with 2 CNCH₃]. In r²SCAN+rVV10 another spin of the surface lies within 0.3 eV, which the other methods didn't calculate and may prefer. With 1 CNCH₃, the Cu atom has moved 2.1 Å from its site, and is already partly removed. In the surface with 1 CNCH₃ on its Cu atom, the gap has all but closed in r²SCAN+rVV10, and the methods can differ much over that. With 2 CNCH₃, the Cu atom has moved 2.5 Å from its site, and is already partly removed. By a learned potential, the surface with 2 CNCH₃ on its Cu atom is metastable by about 0.3 eV. HSE06-D3(BJ), RPBE and rev-vdW-DF2 are less sure here. Its own record lists a doubt.", "r²SCAN+rVV10": -0.74, "HSE06-D3(BJ)": -1.0, "rev-vdW-DF2": -0.28, "RPBE": 0.37}], "agreement": {"margin": 0.03, "all methods but RPBE": {"on_each_member's_sign": {"agree": 1, "disagree": 1}, "on_each_pair's_order": {"agree": 0, "disagree": 1}}, "all methods": {"on_each_member's_sign": {"agree": 0, "disagree": 2}, "on_each_pair's_order": {"agree": 0, "disagree": 1}}, "HSE06-D3(BJ) against r²SCAN+rVV10": {"on_each_member's_sign": {"agree": 1, "disagree": 1}, "on_each_pair's_order": {"agree": 1, "disagree": 0}, "mean_difference": 0.105, "mean_absolute_difference_as_percent_of_the_mean_size": 70.2, "mean_absolute_difference_in_changes_between_members_as_percent_of_their_mean_size": 165.9}, "rev-vdW-DF2 against r²SCAN+rVV10": {"on_each_member's_sign": {"agree": 2, "disagree": 0}, "on_each_pair's_order": {"agree": 0, "disagree": 1}, "mean_difference": -0.23, "mean_absolute_difference_as_percent_of_the_mean_size": 132.7, "mean_absolute_difference_in_changes_between_members_as_percent_of_their_mean_size": 313.6}, "RPBE against r²SCAN+rVV10": {"on_each_member's_sign": {"agree": 1, "disagree": 1}, "on_each_pair's_order": {"agree": 0, "disagree": 1}, "mean_difference": 0.435, "mean_absolute_difference_as_percent_of_the_mean_size": 129.8, "mean_absolute_difference_in_changes_between_members_as_percent_of_their_mean_size": 306.8}}}, {"quantity": "the energy for the atom to leave with its ligands, in eV", "methods_and_checks": ["A model of a step in thermal atomic layer etching. Materials and reagents are varied systematically, so this pair needn't be a known or workable etch. Each value is the energy of its equation's right side less the left, so a large positive one is a very unfavourable step. What isn't in square brackets is a gas. Each gas is the one written molecule, though some would condense or form dimers, as those of Al and Ga do strongly. Plane-wave PAW DFT, with no zero-point terms. Learned potentials proposed the structures, r²SCAN+rVV10 converged them, and any other method is a single point on those. RPBE has no dispersion term, so can put a state that dispersion binds, as it does a large adsorbed molecule, far too high. This sort of step hasn't been checked against measurements on surfaces. With two or more ligands on the atom, one search alone can miss a far lower form. "], "members": [{"member": "1", "note": "[Cu with 1 CNCH₃] → [vacancy] + CuCl₂(CNCH₃). In r²SCAN+rVV10 another spin of the surface lies within 0.3 eV, which the other methods didn't calculate and may prefer. With 1 CNCH₃, the Cu atom has moved 2.1 Å from its site, and is already partly removed. In the surface with 1 CNCH₃ on its Cu atom, the gap has all but closed in r²SCAN+rVV10, and the methods can differ much over that. HSE06-D3(BJ), RPBE and rev-vdW-DF2 are less sure here. Its own record lists a doubt.", "r²SCAN+rVV10": 2.44, "HSE06-D3(BJ)": 2.2, "rev-vdW-DF2": 2.8, "RPBE": 0.78}, {"member": "2", "note": "[Cu with 2 CNCH₃] → [vacancy] + CuCl₂(CNCH₃)₂. In r²SCAN+rVV10 another spin of the surface lies within 0.3 eV, which the other methods didn't calculate and may prefer. With 2 CNCH₃, the Cu atom has moved 2.5 Å from its site, and is already partly removed. By a learned potential, the surface with 2 CNCH₃ on its Cu atom is metastable by about 0.3 eV. HSE06-D3(BJ), RPBE and rev-vdW-DF2 are less sure here. Its own record lists a doubt.", "r²SCAN+rVV10": 2.39, "HSE06-D3(BJ)": 2.49, "rev-vdW-DF2": 2.36, "RPBE": -0.04}], "agreement": {"margin": 0.03, "all methods but RPBE": {"on_each_member's_sign": {"agree": 2, "disagree": 0}, "on_each_pair's_order": {"agree": 0, "disagree": 1}}, "all methods": {"on_each_member's_sign": {"agree": 1, "disagree": 1}, "on_each_pair's_order": {"agree": 0, "disagree": 1}}, "HSE06-D3(BJ) against r²SCAN+rVV10": {"on_each_member's_sign": {"agree": 2, "disagree": 0}, "on_each_pair's_order": {"agree": 0, "disagree": 1}, "mean_difference": -0.07, "mean_absolute_difference_as_percent_of_the_mean_size": 7.0, "mean_absolute_difference_in_changes_between_members_as_percent_of_their_mean_size": 680.0}, "rev-vdW-DF2 against r²SCAN+rVV10": {"on_each_member's_sign": {"agree": 2, "disagree": 0}, "on_each_pair's_order": {"agree": 1, "disagree": 0}, "mean_difference": 0.165, "mean_absolute_difference_as_percent_of_the_mean_size": 8.1, "mean_absolute_difference_in_changes_between_members_as_percent_of_their_mean_size": 780.0}, "RPBE against r²SCAN+rVV10": {"on_each_member's_sign": {"agree": 1, "disagree": 1}, "on_each_pair's_order": {"agree": 1, "disagree": 0}, "mean_difference": -2.04, "mean_absolute_difference_as_percent_of_the_mean_size": 84.7, "mean_absolute_difference_in_changes_between_members_as_percent_of_their_mean_size": 1540.0}}}, {"quantity": "the energy of the whole removal from this site, in eV", "methods_and_checks": ["A model of a step in thermal atomic layer etching. Materials and reagents are varied systematically, so this pair needn't be a known or workable etch. Each value is the energy of its equation's right side less the left, so a large positive one is a very unfavourable step. What isn't in square brackets is a gas. Each gas is the one written molecule, though some would condense or form dimers, as those of Al and Ga do strongly. Plane-wave PAW DFT, with no zero-point terms. Learned potentials proposed the structures, r²SCAN+rVV10 converged them, and any other method is a single point on those. RPBE has no dispersion term, so can put a state that dispersion binds, as it does a large adsorbed molecule, far too high. This sort of step hasn't been checked against measurements on surfaces. With two or more ligands on the atom, one search alone can miss a far lower form. "], "members": [{"member": "1", "note": "[surface] + CNCH₃ → [vacancy] + CuCl₂(CNCH₃). HSE06-D3(BJ), RPBE and rev-vdW-DF2 are less sure here. Its own record lists a doubt.", "r²SCAN+rVV10": 2.14, "HSE06-D3(BJ)": 2.37, "rev-vdW-DF2": 1.57, "RPBE": 0.24}, {"member": "2", "note": "[surface] + 2 CNCH₃ → [vacancy] + CuCl₂(CNCH₃)₂. HSE06-D3(BJ), RPBE and rev-vdW-DF2 are less sure here. Its own record lists a doubt.", "r²SCAN+rVV10": 1.35, "HSE06-D3(BJ)": 1.67, "rev-vdW-DF2": 0.86, "RPBE": -0.21}], "agreement": {"margin": 0.03, "all methods but RPBE": {"on_each_member's_sign": {"agree": 2, "disagree": 0}, "on_each_pair's_order": {"agree": 1, "disagree": 0}}, "all methods": {"on_each_member's_sign": {"agree": 1, "disagree": 1}, "on_each_pair's_order": {"agree": 1, "disagree": 0}}, "HSE06-D3(BJ) against r²SCAN+rVV10": {"on_each_member's_sign": {"agree": 2, "disagree": 0}, "on_each_pair's_order": {"agree": 1, "disagree": 0}, "mean_difference": 0.275, "mean_absolute_difference_as_percent_of_the_mean_size": 15.8, "mean_absolute_difference_in_changes_between_members_as_percent_of_their_mean_size": 11.4}, "rev-vdW-DF2 against r²SCAN+rVV10": {"on_each_member's_sign": {"agree": 2, "disagree": 0}, "on_each_pair's_order": {"agree": 1, "disagree": 0}, "mean_difference": -0.53, "mean_absolute_difference_as_percent_of_the_mean_size": 30.4, "mean_absolute_difference_in_changes_between_members_as_percent_of_their_mean_size": 10.1}, "RPBE against r²SCAN+rVV10": {"on_each_member's_sign": {"agree": 1, "disagree": 1}, "on_each_pair's_order": {"agree": 1, "disagree": 0}, "mean_difference": -1.73, "mean_absolute_difference_as_percent_of_the_mean_size": 99.1, "mean_absolute_difference_in_changes_between_members_as_percent_of_their_mean_size": 43.0}}}, {"quantity": "the energy of the whole removal from the bulk crystal, in eV", "methods_and_checks": ["A model of a step in thermal atomic layer etching. Materials and reagents are varied systematically, so this pair needn't be a known or workable etch. Each value is the energy of its equation's right side less the left, so a large positive one is a very unfavourable step. What isn't in square brackets is a gas. Each gas is the one written molecule, though some would condense or form dimers, as those of Al and Ga do strongly. Plane-wave PAW DFT, with no zero-point terms. Learned potentials proposed the structures, r²SCAN+rVV10 converged them, and any other method is a single point on those. RPBE has no dispersion term, so can put a state that dispersion binds, as it does a large adsorbed molecule, far too high. This sort of step hasn't been checked against measurements on surfaces. With two or more ligands on the atom, one search alone can miss a far lower form. "], "members": [{"member": "1", "note": "[Cu's share of the crystal] + CNCH₃ → CuCl₂(CNCH₃). Its own record lists a doubt.", "r²SCAN+rVV10": 0.59, "HSE06-D3(BJ)": 0.77, "rev-vdW-DF2": 0.35, "RPBE": -0.48}, {"member": "2", "note": "[Cu's share of the crystal] + 2 CNCH₃ → CuCl₂(CNCH₃)₂. Its own record lists a doubt.", "r²SCAN+rVV10": -0.21, "HSE06-D3(BJ)": 0.07, "rev-vdW-DF2": -0.37, "RPBE": -0.94}], "agreement": {"margin": 0.03, "all methods but RPBE": {"on_each_member's_sign": {"agree": 1, "disagree": 1}, "on_each_pair's_order": {"agree": 1, "disagree": 0}}, "all methods": {"on_each_member's_sign": {"agree": 0, "disagree": 2}, "on_each_pair's_order": {"agree": 1, "disagree": 0}}, "HSE06-D3(BJ) against r²SCAN+rVV10": {"on_each_member's_sign": {"agree": 1, "disagree": 1}, "on_each_pair's_order": {"agree": 1, "disagree": 0}, "mean_difference": 0.23, "mean_absolute_difference_as_percent_of_the_mean_size": 57.5, "mean_absolute_difference_in_changes_between_members_as_percent_of_their_mean_size": 12.5}, "rev-vdW-DF2 against r²SCAN+rVV10": {"on_each_member's_sign": {"agree": 2, "disagree": 0}, "on_each_pair's_order": {"agree": 1, "disagree": 0}, "mean_difference": -0.2, "mean_absolute_difference_as_percent_of_the_mean_size": 50.0, "mean_absolute_difference_in_changes_between_members_as_percent_of_their_mean_size": 10.0}, "RPBE against r²SCAN+rVV10": {"on_each_member's_sign": {"agree": 1, "disagree": 1}, "on_each_pair's_order": {"agree": 1, "disagree": 0}, "mean_difference": -0.9, "mean_absolute_difference_as_percent_of_the_mean_size": 225.0, "mean_absolute_difference_in_changes_between_members_as_percent_of_their_mean_size": 42.5}}}]}